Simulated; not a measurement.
{"formula": "BaCu2Sb4", "space_group": "Fddd", "property": "orbital make-up of the electronic states", "method": {"name": "r²SCAN+rVV10, with Löwdin's projections of the states", "program": "our DFT code", "known_error": "In our tests on 61 crystals, our DFT code and VASP agreed within 0.05 eV on a centre and 1 point on a share nine times in ten, but another choice of orbitals often changes a share by 10 to 60% of itself, and typically moves a centre by 0.1 eV, or by 0.3 for an early metal's d and 0.7 for a metal's p."}, "notes": ["Our DFT code projects the states on free atoms' orbitals, made orthogonal by Löwdin's method, and our own script averages over energy, so counts and shares are approximate.", "A shell's centre is the mean energy of the middle 80% of its filled states, over all its element's atoms, and its marks are the means around their 10% and 90% points. Its count includes its share of the bonds, so a formally empty shell has one too.", "Energies are from the Fermi level, and states are counted down to −12 eV, or −17 for Ba 5p, Sb 5s and Sb 5p. A shell may have gaps between its marks, so its centre is a mean and needn't be a level. Weight in a distant band can pull a mark far out, and the centre too.", "Densities of states are of both spins, and are converged to about 5%, except beside narrow peaks and in dips. Those at the Fermi level are averaged over about 0.1 eV, so beside a steep edge they take in its tail.", "The rest of the states lies in shells that aren't named, such as most elements' outer s, or in no orbital, as between the atoms. Most metals' empty p shells aren't projected on, so their neighbours' counts and shares take in part of that weight.", "The empty d shell of Ba is projected on for the shares, and not for the counts.", "The d shell of Ba is wide enough to take in part of the neighbours' states, so its weight at the Fermi level can be too high.", "These states are calculated without spin–orbit coupling, which would split Ba 5p and Sb 5p."], "values": {"filled_shells": {"Ba 5p": {"electrons_per_atom": 6.0, "centre_eV": -14.52, "lower_mark_eV": -14.6, "upper_mark_eV": -14.4}, "Cu 3d": {"electrons_per_atom": 9.8, "centre_eV": -3.3, "lower_mark_eV": -4.1, "upper_mark_eV": -2.2}, "Sb 5s": {"electrons_per_atom": 1.7, "centre_eV": -9.73, "lower_mark_eV": -11.7, "upper_mark_eV": -4.5}, "Sb 5p": {"electrons_per_atom": 3.8, "centre_eV": -3.25, "lower_mark_eV": -6.7, "upper_mark_eV": -0.9}}, "states_at_the_fermi_level_per_eV_per_atom": 0.29, "mean_states_per_eV_per_atom_in_ranges_from_the_fermi_level": {"−1.5 to 0 eV": 0.43, "−0.3 to 0 eV": 0.28, "0 to 0.3 eV": 0.19, "0 to 1.5 eV": 0.37}, "shares_at_the_fermi_level_percent": {"Sb 5p": 63, "Ba 5d": 14, "Cu 3d": 9, "Sb 5s": 7, "the rest": 6}, "states_at_the_fermi_level_per_eV_per_atom_of_its_element": {"Ba 5d": 0.28, "Cu 3d": 0.094, "Sb 5s": 0.035, "Sb 5p": 0.32}}, "structure": {"origin_choice": 2, "cell": {"a": 6.389, "b": 11.025, "c": 22.657}, "sites": [["Ba", "8a", 0.125, 0.125, 0.125], ["Cu", "16g", 0.125, 0.125, 0.4934], ["Sb", "32h", 0.0622, 0.3017, 0.5656]], "relaxed_in": "r²SCAN+rVV10", "starting_structure": "a guess, made by putting other elements into another crystal's structure, and relaxing or resizing it with learned potentials"}, "ground_state": {"method": "r²SCAN+rVV10", "program": "our DFT code", "energy_above_hull_meV_per_atom": 98, "magnetic_order": "none"}, "notes_on_the_results": {"notes": ["Within 1.5 eV of the Fermi level the density of states, per eV and atom and averaged over about 0.1 eV, is highest (0.77) at the lower end of that range. Within 1.5 eV of the Fermi level it is lowest (0.15) at +0.20 eV."]}, "run_times": {"this_property": ["Our DFT code, r²SCAN+rVV10 single point with density of states, 2 runs (14 atoms, 7×7×7 k-mesh, 12×12×12 k-mesh for the density of states): 2.5 min each on 16 vCPUs (Intel Xeon).", "Of these, the runs added for the analysis of the shells (methods run: r²SCAN+rVV10) used 40 vCPU-minutes.", "Of these, the runs added for the analysis of the Fermi level (methods run: r²SCAN+rVV10) used 41 vCPU-minutes.", "A calculation may also rest on runs that weren't added for it."]}}